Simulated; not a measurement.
{"property": "nucleation of a metal on a surface: a small cluster, flat against heaped", "metal": "Mo", "atoms": 3, "substrate": "bare C54-TiSi₂(001)", "series": ["Mo clusters on bare C54-TiSi₂(001), by the number of atoms", "Clusters of 3 atoms on bare C54-TiSi₂(001), by the metal", "Clusters of 3 Mo atoms, by the substrate"], "slab": "The slab was cut from the bulk crystal, with 4 atomic layers. The lowest 2 are held at the bulk's places. Its cell has 96 atoms. This four-layer slab takes a slight (2×1) distortion, which is calculated and not a measured one. This clean face is only metastable. ", "method": "Plane-wave PAW DFT, with a dipole correction, a 3×3 k-mesh and 0.15 eV of Gaussian smearing, from which the energies are extrapolated to none. r²SCAN+rVV10 (cutoff 450 eV) chose the structures. RPBE (420 eV) and PBEsol (420 eV) relaxed those again wherever they give a value, with no wider search. All are on r²SCAN+rVV10's lattice. In the DFT code each final energy had a search for lower electronic states with collinear spins, which doesn't try every magnetic order. There is no spin–orbit, zero-point or thermal term, and no vibrations were calculated. The free atom is in each method's lowest state, which needn't be the real atom's.", "search": "The learned potentials PET-MAD-S v1.6.0 and PET-OMat-S v1.0.0 (with D3) and a third one relaxed 370 random, grown and altered starts, and any that split or came within 4.3 Å of its periodic image was dropped. r²SCAN+rVV10 at 450 eV on a 2×2 k-mesh shifted off Γ began to relax 13 of their low structures, and went on with 5, of which 2 had the full settings. A potential also chose some of the relaxations' steps, but every structure here ends on DFT's own forces (at most 0.06 eV/Å, or 0.08 in the other relaxed methods).", "definitions": "A cluster is heaped if an atom sits on top of others, or stands over 1.2 Å above one and clearly further from the slab, so an upright one counts. Any other is called flat, and can be tilted, puckered or even three-dimensional. Either may be a saddle. One under which a bond of the slab has parted counts apart, as reacted. Reactions, alloying and defects weren't searched for. But for their difference, the energies are of the lower of flat and heaped, and a positive binding is a gain.", "known_errors": "This method missed our own marks against measurements. In r²SCAN+rVV10, dimers' binding on metals had a median error of 47% (0.09 eV; always guessing the measured median gives 34%), too strong in 6 of 14, with the right sign in 10 of 11 changes over 0.1 eV. Lone atoms' binding, nearly all on metals, had a median error of 26% (0.53 eV; always guessing the measured median gives 15%), too strong in 21 of 26, with the right sign in 48 of 62 changes over 0.1 eV. Whether the flat cluster of six is the lower gave the observed wetting in 50 of 59 pairs, and wrongly said 'wets' in 9 and 'does not wet' in 0, while guessing that metals alone are wetted gets 50. No nitride, silica or passivated face was among these. A search of twice the effort from another seed, on 25 random pairs of this sort, ended over 0.1 eV lower for 8 of 129 structures and as much higher for 1 (by at most 1.2 eV, or 11% of that one's binding against free atoms). It found 6 forms that the first hadn't, and missed 3. With a denser mesh (and a metal one layer thicker) or a wider sheet, the binding per atom of 12 clusters of four against free atoms moved by at most 0.09 eV (2%). Heaped less flat moved by at most 0.11 eV (10% of its mean size), but for one case whose new search missed the lowest heap, by 2.0 eV.", "doubts": ["Some of these results are doubtful; see the notes after them."], "energies_eV": {"binding per atom, against lone adatoms": {"r²SCAN+rVV10": 0.55, "RPBE": 0.53, "PBEsol": 0.59}, "binding of the last atom, against a lone adatom": {"r²SCAN+rVV10": 0.87, "RPBE": 0.89, "PBEsol": 0.93}, "energy per atom over the bulk metal": {"r²SCAN+rVV10": 1.57, "RPBE": 1.31, "PBEsol": 1.5}, "binding per atom, against free atoms": {"r²SCAN+rVV10": 4.42, "RPBE": 4.34, "PBEsol": 5.62}}, "agreement_on_the_sign": {"binding per atom, against lone adatoms": "all 3 methods agree"}, "forms_not_found": {"heaped": "The potentials' search gave no heaped structure, so DFT tried none."}, "reacted_over_the_lowest_intact_in_r²SCAN+rVV10_eV": -2.38, "structures_in_r²SCAN+rVV10": {"surface_cell_ang": [[12.55, 0.0], [-1.76, 12.49]], "flat": {"shape": "planar", "raised_atoms": 0, "distances_between_neighbours_ang": [2.5, 2.5, 2.53], "each_atom's_nearest_in_the_slab_ang": ["Ti 2.50, Si 2.52, Si 2.52", "Si 2.49, Ti 2.50, Si 2.51", "Si 2.52, Si 2.52, Ti 2.52"], "heights_over_the_clean_slab's_highest_atom_but_H_ang": [1.85, 1.81, 1.75], "largest_move_of_a_slab_atom_but_H_ang": 0.44, "bader_charge_e": -0.24, "atoms'_Hirshfeld_moments_muB": [0.0, 0.0, 0.1], "moment_of_the_cell_muB": 1.9, "work_function_eV": 3.85, "binding_within_the_cluster_lifted_off_and_frozen_eV": 3.17, "binding_of_that_frozen_cluster_to_the_slab_eV": 10.09, "distance_to_its_periodic_image_ang": 10.1, "atoms_from_its_middle_ang": ["Mo -0.25 -1.43 0.05", "Mo -1.10 0.95 0.01", "Mo 1.35 0.48 -0.05"], "nearest_slab_atoms_ang": ["Si -0.97 2.73 -1.73", "Ti -0.09 -0.07 -2.04", "Si -2.83 0.43 -1.74", "Si 0.91 -2.86 -1.67", "Si 1.80 2.26 -1.78", "Si -1.86 -2.18 -1.74", "Si 2.85 -0.64 -1.75"]}, "reacted": {"shape": "planar", "distances_between_neighbours_ang": [2.19, 2.7, 2.81], "each_atom's_nearest_in_the_slab_ang": ["Si 2.42, Ti 2.68", "Si 2.46, Si 2.50, Si 2.53, Si 2.64, Ti 2.75, Si 2.83", "Si 2.45, Si 2.55"], "heights_over_the_clean_slab's_highest_atom_but_H_ang": [1.72, -0.13, 1.7], "slab_bonds_parted": {"Si–Si": 11, "Si–Ti": 5, "Ti–Ti": 1}, "largest_move_of_a_slab_atom_but_H_ang": 1.64, "bader_charge_e": 0.06, "atoms'_Hirshfeld_moments_muB": [0.0, 0.0, 0.5], "moment_of_the_cell_muB": 0.5, "work_function_eV": 4.05, "distance_to_its_periodic_image_ang": 10.7, "atoms_from_its_middle_ang": ["Mo 0.15 -1.19 0.62", "Mo -1.11 0.33 -1.23", "Mo 0.95 0.86 0.61"], "nearest_slab_atoms_ang": ["Si -0.35 -2.39 -1.41", "Si 2.45 1.52 -1.21", "Si 0.20 0.67 -3.29", "Si -3.60 0.11 -1.21", "Si -0.50 2.66 -0.46", "Si -2.50 1.25 -3.27", "Ti 2.18 -1.25 -1.13", "Ti -1.73 -1.31 -3.35", "Ti -3.03 2.62 -1.11", "Si 1.60 -3.69 -0.31"]}}, "lone_adatom": {"binding_against_the_free_atom_eV": {"r²SCAN+rVV10": 3.87, "RPBE": 3.81, "PBEsol": 5.03}, "in_r²SCAN+rVV10": {"each_atom's_nearest_in_the_slab_ang": ["Si 2.30, Si 2.31, Ti 2.60"], "heights_over_the_clean_slab's_highest_atom_but_H_ang": [1.63], "largest_move_of_a_slab_atom_but_H_ang": 0.29, "bader_charge_e": -0.58, "atoms'_Hirshfeld_moments_muB": [0.4], "moment_of_the_cell_muB": 0.6, "work_function_eV": 3.62}}, "free_atom's_unpaired_electrons": {"r²SCAN+rVV10": 6.0, "RPBE": 6.0, "PBEsol": 6.0}, "bulk_metal_cohesive_energy_eV": {"r²SCAN+rVV10": 5.99, "RPBE": 5.65, "PBEsol": 7.12}, "clean_slab_in_r²SCAN+rVV10": {"work_function_eV": 3.84}, "other_runs": "Those of the lone adatom, the clean slab and the other references are in this pair's record of two atoms, and each smaller cluster's in its own.", "notes_on_the_results": {"doubts": ["With 1, 2 and 3 Mo a reacted structure lies lower in r²SCAN+rVV10, so the intact ones that the energies use are only metastable."]}, "run_times": ["relaxations with a learned potential, and not DFT, 3 runs (99 atoms): 1 to 18 s each on one shared H100.", "search for a cluster's structures on the learned potential PET-MAD-S v1.6.0 (99 atoms): 832 s on 8 vCPUs (AMD EPYC).", "search for a cluster's structures on the learned potential PET-OMat-S v1.0.0 (99 atoms): 563 s on 8 vCPUs (AMD EPYC).", "r²SCAN+rVV10 points of a first look at a cluster, in the DFT code, 7 runs (99 atoms): 203 to 791 s each on 16 vCPUs (AMD EPYC, Intel Xeon).", "r²SCAN+rVV10 points of a first look at a cluster (first steps chosen on PET-MAD-S v1.6.0, corrected to them), in the DFT code, 3 runs (99 atoms): 199 to 343 s each on 16 vCPUs (AMD EPYC).", "r²SCAN+rVV10 points of a first look at a cluster (first steps chosen on PET-OMat-S v1.0.0, corrected to them), in the DFT code, 3 runs (99 atoms): 225 to 337 s each on 16 vCPUs (Intel Xeon).", "r²SCAN+rVV10 points that relax a cluster, in the DFT code (99 atoms): 471 s on 16 vCPUs (AMD EPYC).", "r²SCAN+rVV10 points that relax a cluster, in the DFT code (99 atoms): 154 s on 8 vCPUs (AMD EPYC).", "r²SCAN+rVV10 points that relax a cluster, with the search for lower states, in the DFT code, 2 runs (99 atoms): 1,072 to 1,163 s each on 32 vCPUs (AMD EPYC, Intel Xeon).", "RPBE points that relax a cluster, with the search for lower states, in the DFT code (99 atoms): 504 s on 32 vCPUs (Intel Xeon).", "PBEsol points that relax a cluster, with the search for lower states, in the DFT code (99 atoms): 284 s on 32 vCPUs (AMD EPYC).", "r²SCAN+rVV10 single points of a cluster lifted off its slab, with the search for lower states, in the DFT code (3 atoms): 200 s on 8 vCPUs (Intel Xeon)."]}